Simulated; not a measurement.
{"title": "Ordered monolayers of R–COOH (R = 12,12,12-trifluorododecyl) on bare NiAl(110)", "method": "Plane-wave PAW DFT in VASP 6.6.1, at 0 K with no vibrations. rev-vdW-DF2 relaxed the structures, and r²SCAN+rVV10, optB88-vdW and BEEF-vdW are single points on those. The three vdW-DFs use VASP's recommended PAW datasets at 500 eV, and r²SCAN+rVV10 harder ones at 600 eV. The single points have real-space projectors, a dipole correction and on a metal a finer mesh of k-points than the relaxations. Smearing is Gaussian, of 0.15 eV on a metal and otherwise 0.03, and energies are extrapolated to none. At each density, rigid molecules with extended chains were packed from random starts, the learned potential PET-MAD-S with D3 relaxed and varied the best of those, and DFT relaxed the lowest few. The free molecule is the lowest of up to four conformers, with its chain extended.", "known_errors": "This kind of calculation missed our marks against measured monolayers, each of which was compared at its measured density, or else at the one with the lowest energy per molecule. For 33 layers the change of work function was off by 0.5 to 0.6 eV (69 to 87%, by the functional), mostly too negative, which is about as poor as guessing one value. Only 8 of those were measured from a clean face, and there rev-vdW-DF2 was off by 0.4 eV (56%). The tilts of 22 were off by 23° (109%), mostly too large. The thicknesses of 13 were off by 18%, and the densities of 18 by 19%, both mostly too small. The energies are unchecked. A second, harder search of 55 random layers found a packing over 0.1 eV lower for 3 of them, by up to 0.3 eV (16%). It moved their changes of work function, which depend strongly on the packing, by about 0.14 eV (12%) on average, and by up to 1.6 eV. Finer k-points moved 16 layers' energies by at most 0.02 eV (0.3% on average). The layer is a perfect crystal with at most three molecules in its cell, on a flat face. So small a cell can space the heads unevenly, which overstates a layer's crowding. A real layer has disordered chains, domains and pinholes, and may rebuild the face, as thiolates do on Cu, Ag and Au by binding adatoms. The search started from the stated form of the head, with acidic protons free to move, so another form may be lower. No barrier to forming the layer, or to its falling apart, was calculated. The energies leave out the entropy that a gas loses on binding, and any solvent, so they don't by themselves say which density forms. ", "face": {"name": "bare NiAl(110)", "made": "The slab was cut from the bulk crystal, with 4 atomic layers. The lowest 2 are held at the bulk's places. It keeps the lattice constants of r²SCAN+rVV10, and was relaxed again in each layer's own cell."}, "molecule": {"formula": "C₁₃H₂₃F₃O₂", "smiles": "OC(=O)CCCCCCCCCCCC(F)(F)F", "R": "12,12,12-trifluorododecyl"}, "equation": "R–COOH → RCOO* + ½ H₂", "notation": "* marks what is on the face, and a negative energy is downhill from the clean face and the gas. A tilt is from the face's normal, and the thickness runs from the clean face's highest atom to each molecule's highest, both other than H, and is averaged over the cell's molecules. The change of work function is that of the vacuum level over the face, against that under the slab.", "layers": [{"molecules_per_nm²": 4.33, "area_per_molecule_Å²": 23.1, "molecules_in_the_cell": 1, "k_points": "9×9", "energy_of_the_equation_per_molecule_eV": {"rev-vdW-DF2": -2.51, "r²SCAN+rVV10": -2.52, "optB88-vdW": -3.1, "BEEF-vdW": -2.23}, "energy_per_area_in_rev-vdW-DF2_eV_per_nm²": -10.9, "change_of_work_function_eV": {"rev-vdW-DF2": -0.42, "r²SCAN+rVV10": -0.57, "optB88-vdW": -0.39, "BEEF-vdW": -0.33}, "work_function_of_the_clean_slab_eV": {"rev-vdW-DF2": 4.95, "r²SCAN+rVV10": 4.9, "optB88-vdW": 4.92, "BEEF-vdW": 4.93}, "tilt_of_each_tail_degrees": [39], "thickness_Å": 15.8, "gauche_bonds_within_the_cell's_tails": 0, "each_molecule's_bonds_to_the_face_Å": ["O–Al 1.90, O–Al 1.91"], "packings_relaxed_with_the_potential": 65, "DFT's_other_packings_above_it_eV_per_molecule": [0.12, 0.31]}, {"molecules_per_nm²": 3.46, "area_per_molecule_Å²": 28.9, "molecules_in_the_cell": 2, "k_points": "5×6", "energy_of_the_equation_per_molecule_eV": {"rev-vdW-DF2": -2.46, "r²SCAN+rVV10": -2.48, "optB88-vdW": -3.02, "BEEF-vdW": -2.24}, "energy_per_area_in_rev-vdW-DF2_eV_per_nm²": -8.5, "change_of_work_function_eV": {"rev-vdW-DF2": -0.95, "r²SCAN+rVV10": -1.08, "optB88-vdW": -0.93, "BEEF-vdW": -0.88}, "work_function_of_the_clean_slab_eV": {"rev-vdW-DF2": 4.89, "r²SCAN+rVV10": 4.86, "optB88-vdW": 4.88, "BEEF-vdW": 4.89}, "tilt_of_each_tail_degrees": [52, 50], "thickness_Å": 13.7, "gauche_bonds_within_the_cell's_tails": 0, "each_molecule's_bonds_to_the_face_Å": ["O–Al 1.90, O–Al 1.91", "O–Al 1.89, O–Al 1.91"], "packings_relaxed_with_the_potential": 80, "DFT's_other_packings_above_it_eV_per_molecule": [0.18, 0.18]}, {"molecules_per_nm²": 2.89, "area_per_molecule_Å²": 34.6, "molecules_in_the_cell": 1, "k_points": "6×8", "energy_of_the_equation_per_molecule_eV": {"rev-vdW-DF2": -2.46, "r²SCAN+rVV10": -2.47, "optB88-vdW": -3.01, "BEEF-vdW": -2.31}, "energy_per_area_in_rev-vdW-DF2_eV_per_nm²": -7.1, "change_of_work_function_eV": {"rev-vdW-DF2": -1.08, "r²SCAN+rVV10": -1.19, "optB88-vdW": -1.06, "BEEF-vdW": -1.02}, "work_function_of_the_clean_slab_eV": {"rev-vdW-DF2": 4.92, "r²SCAN+rVV10": 4.88, "optB88-vdW": 4.9, "BEEF-vdW": 4.91}, "tilt_of_each_tail_degrees": [58], "thickness_Å": 12.3, "gauche_bonds_within_the_cell's_tails": 0, "each_molecule's_bonds_to_the_face_Å": ["O–Al 1.89, O–Al 1.91"], "packings_relaxed_with_the_potential": 77, "DFT's_other_packings_above_it_eV_per_molecule": [0.11, 0.16]}], "between_the_densities": {"molecules_per_nm²_with_the_lowest_energy_per_molecule": {"rev-vdW-DF2": 4.33, "r²SCAN+rVV10": 4.33, "optB88-vdW": 4.33, "BEEF-vdW": 2.89}, "one_density_is_within_0.05_eV_of_the_lowest_in_every_method": false, "energy_of_each_added_molecule_eV": {"from 2.89 to 3.46 per nm²": {"rev-vdW-DF2": -2.4, "r²SCAN+rVV10": -2.5, "optB88-vdW": -3.1, "BEEF-vdW": -1.9}, "from 3.46 to 4.33 per nm²": {"rev-vdW-DF2": -2.7, "r²SCAN+rVV10": -2.7, "optB88-vdW": -3.4, "BEEF-vdW": -2.2}}, "note": "An added molecule's energy is a small difference between two layers, which magnifies their errors several times."}, "structure_of_one_layer": {"molecules_per_nm²": 4.33, "cell_Å": [[-2.857, 4.041, 0.0], [-2.857, -4.041, 0.0], [0.0, 0.0, 42.0]], "atoms_Å": ["Ni -2.86 2.02 1.00 held", "Al -4.29 0.00 1.00 held", "Ni 0.00 0.00 3.02 held", "Al -1.43 -2.02 3.02 held", "Ni -2.86 -2.02 5.14", "Al -1.43 0.00 5.01", "Ni -2.85 0.04 6.89", "Al -1.44 2.05 7.35", "Ni -2.86 -2.02 1.00 held", "Al -1.43 0.00 1.00 held", "Ni -2.86 0.00 3.02 held", "Al -1.43 2.02 3.02 held", "Ni -2.86 2.02 5.04", "Al -4.28 0.00 5.02", "Ni -0.01 -0.02 6.88", "Al -1.42 -2.00 7.39", "O -1.73 -2.17 9.27", "C -2.88 -2.35 9.81", "O -3.99 -2.13 9.22", "C -2.91 -2.92 11.21", "C -4.32 -3.10 11.78", "C -4.30 -3.78 13.15", "C -5.69 -3.97 13.75", "C -5.68 -4.67 15.11", "C -7.07 -4.86 15.71", "C -7.05 -5.56 17.06", "C -8.43 -5.75 17.69", "C -8.38 -6.45 19.04", "C -9.76 -6.61 19.69", "C -9.63 -7.23 21.09", "C -10.94 -7.36 21.82", "F -11.89 -8.03 21.07", "F -11.50 -6.14 22.12", "F -10.82 -8.04 22.99", "H -2.40 -3.90 11.12", "H -2.27 -2.31 11.86", "H -4.93 -3.69 11.07", "H -4.82 -2.12 11.86", "H -3.80 -4.77 13.06", "H -3.67 -3.19 13.85", "H -6.19 -2.98 13.85", "H -6.32 -4.55 13.04", "H -5.04 -4.10 15.81", "H -5.19 -5.66 15.00", "H -7.71 -5.43 15.01", "H -7.56 -3.87 15.82", "H -6.40 -5.00 17.76", "H -6.56 -6.55 16.95", "H -9.08 -6.32 16.99", "H -8.92 -4.76 17.80", "H -7.72 -5.88 19.72", "H -7.90 -7.44 18.93", "H -10.40 -7.25 19.06", "H -10.25 -5.63 19.76", "H -8.97 -6.62 21.73", "H -9.19 -8.24 21.04"]}, "run_times": ["rev-vdW-DF2 relaxation of a molecule in VASP, with the learned potential PET-MAD-S choosing the steps, 2 runs (41 atoms): 472 to 849 s each on 32 vCPUs (AMD EPYC).", "single points of a molecule in VASP, in rev-vdW-DF2, optB88-vdW, BEEF-vdW (41 atoms): 527 s on 32 vCPUs (AMD EPYC).", "single points of a molecule in VASP, in r²SCAN+rVV10 (41 atoms): 388 s on 32 vCPUs (Intel Xeon).", "rev-vdW-DF2 relaxation of a molecule in VASP, with the learned potential PET-MAD-S choosing the steps (2 atoms): 160 s on 8 vCPUs (AMD EPYC).", "single points of a molecule in VASP, in rev-vdW-DF2, optB88-vdW, BEEF-vdW (2 atoms): 206 s on 8 vCPUs (AMD EPYC).", "single points of a molecule in VASP, in r²SCAN+rVV10 (2 atoms): 183 s on 8 vCPUs (AMD EPYC).", "search over packings with the learned potential PET-MAD-S and D3, 2 runs (56 to 64 atoms): 259 to 382 s each on 16 vCPUs (Intel Xeon).", "rev-vdW-DF2 relaxation in VASP, with the learned potential PET-MAD-S choosing the steps, 9 runs (56 to 120 atoms): 1,185 to 11,192 s each on 32 vCPUs (AMD EPYC, Intel Xeon).", "rev-vdW-DF2 relaxation in VASP, with the learned potential PET-MAD-S choosing the steps, 7 runs (16 to 40 atoms): 378 to 1,402 s each on 16 vCPUs (AMD EPYC, Intel Xeon).", "single points in VASP, in rev-vdW-DF2, optB88-vdW, BEEF-vdW, 4 runs (56 to 120 atoms): 1,261 to 4,481 s each on 32 vCPUs (AMD EPYC, Intel Xeon).", "single points in VASP, in r²SCAN+rVV10, 6 runs (16 to 120 atoms): 2,711 to 12,979 s each on 32 vCPUs (AMD EPYC, Intel Xeon).", "single points in VASP, in rev-vdW-DF2, with spin, 3 runs (56 to 120 atoms): 678 to 2,172 s each on 32 vCPUs (AMD EPYC).", "single points in VASP, in rev-vdW-DF2, optB88-vdW, BEEF-vdW, 4 runs (16 to 40 atoms): 1,875 to 3,992 s each on 16 vCPUs (AMD EPYC).", "search over packings with the learned potential PET-MAD-S and D3 (120 atoms): 602 s on 32 vCPUs (Intel Xeon)."]}